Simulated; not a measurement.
{"formula": "GdBiO4", "space_group": "P2_1/c", "property": "magnetic ground state among collinear orders", "method": {"name": "r²SCAN", "program": "dft", "known_error": "On compounds whose moments are Gd's in our tests, it told rightly whether a magnet has a net moment or is an antiferromagnet in 74 of 88, and gave a net moment to 14 of the 68 antiferromagnets. Its competing phases and elements may have used one too. Put on one zero, their energies agreed within 0.13 meV per atom in nine of ten, but about one magnetic run in fifty ended in another state."}, "notes": ["The moments are spins alone, and a site's is that within a sphere whose radius is about 0.4 of its atom's shortest bond.", "The values with spin–orbit coupling rest on a further run, with no atom moved and the spins started along c. All the others leave it out.", "The gap in r²SCAN is typically 20 to 30% too narrow, by our tests."], "caution": "Some of these results are doubtful; see the notes after them.", "structure": {"cell": {"a": 7.776, "b": 5.505, "c": 7.778, "beta": 96.8}, "sites": [["Gd", "4e", 0.1356, 0.2311, 0.3881], ["Bi", "4e", 0.3392, 0.7276, 0.182], ["O", "4e", 0.1109, 0.5083, 0.1664], ["O", "4e", 0.1625, 0.0006, 0.115], ["O", "4e", 0.3301, 0.6007, 0.9272], ["O", "4e", 0.4214, 0.0987, 0.8188]], "relaxed_in": "r²SCAN", "starting_structure": "a guess, made by putting other elements into another crystal's structure, and relaxing or resizing it with learned potentials"}, "values": {"magnetic_order": "antiferromagnetic", "kind_of_order_is_decided_in_this_method": false, "net_moment_μB_per_formula_unit": 0.0, "site_moments_μB": {"Gd": [6.85, -6.85]}, "with_spin_orbit": {"sizes_of_spin_moments_μB": {"Gd": 6.82}}, "without_it_on_the_same_k_points": {"sizes_of_spin_moments_μB": {"Gd": 6.85}}, "list_of_orders": [{"order": "spins opposed in all of the Gd–Gd pairs at 3.85 Å, all at 3.89 Å and none at 6.27 Å", "energy_meV_per_magnetic_atom": -0.9}, {"order": "the ground state's order (spins opposed in all of the Gd–Gd pairs at 3.85 Å, all at 3.89 Å and all at 6.27 Å)", "energy_meV_per_magnetic_atom": -0.9}, {"order": "spins opposed in all of the Gd–Gd pairs at 3.85 Å, half at 3.89 Å and none at 6.27 Å", "energy_meV_per_magnetic_atom": -0.8}, {"order": "spins opposed in none of the Gd–Gd pairs at 3.85 Å, all at 3.89 Å and none at 6.27 Å", "energy_meV_per_magnetic_atom": -0.8}, {"order": "parallel spins", "energy_meV_per_magnetic_atom": 0}]}, "ground_state": {"method": "r²SCAN", "program": "dft", "energy_above_hull_meV_per_atom": 0}, "notes_on_the_results": {"notes": ["By their coarse meshes of k-points, the list's energies can be several meV off.", "The lowest orders that were compared lie within 1 meV per magnetic atom of each other, so in this method the crystal would order only below about 10 K, if at all, unless other pairs of spins couple more strongly.", "An estimate puts this formula's other structure higher. It rests on a stored DFT result in the DFT code's r²SCAN+rVV10, shifted by a fit to the scale of the DFT code's r²SCAN. Only the shift depends on a structure that a learned potential relaxed.", "The magnetic order is undecided, since the lowest states are too close to rank with confidence. One of them has a net moment of 3.5 μB per formula unit, and the values are for another. Spins are opposed in all of the Gd–Gd pairs at 3.85 Å and in all at 3.89 Å. The spins form alternating (1 0 −1) layers, 2.9 Å apart.", "This is the lowest state found from 13 collinear starts. The list's distances and energies, per Gd, are from rougher runs with fewer k-points, on the structure relaxed from parallel spins. With the full k-points, and relaxed only where that promised a gain, this state lies 0.9 meV per Gd below parallel spins. Relaxing this order promised next to no gain, so its structure is the one to which the parallel start relaxed. In the rougher runs, an opposed order at −0.9 meV per Gd has a gap in r²SCAN that is 0.13 eV wider than parallel spins'. The list leaves out further states, from −0.8 up."]}}